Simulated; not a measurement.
{"reaction": "AlCl3 + SiH(CH3)3 → AlHCl2 + SiCl(CH3)3", "what": "Exchange of ligands in the gas: Cl on Al changes places with H on the Si of SiH(CH3)3.", "about": "One reaction of two uncharged molecules in the gas. The first is a precursor for atomic layer or chemical vapour deposition, a fragment of one or the product of its earlier exchanges, and the other a co-reactant, etchant, by-product or radical that it may meet. Such reactions run where doses overlap, and are only analogues of those on a surface. The reaction was listed by rule, so the same pair may react faster in another way, and its molecules may never have been made. Each is taken as a monomer, though some, such as BH3 and many of Al's, dimerise. Formulas show which atoms are joined, and no multiple bonds.", "method": {"program": "PySCF 2.15.1, in Gaussian basis sets with density fitting. Elements beyond Kr have scalar-relativistic core potentials, and lighter ones no relativity.", "search": "The learned potential OrbMol-v2 searched each molecule's shapes, conformers and spins. It sought the path from random guesses with the bonds half made, and by drawing the free molecules together, and followed each saddle down on both sides. Isomers of one complex are taken to interconvert freely.", "structures": "The lowest few forms of each molecule and the lowest path's saddles were relaxed in ωB97X-D3(BJ), in def2-TZVP with def2-SVP on C and H. So were that path's intermediates, and the reactants' complex and the deepest one where the potential binds them by over 34 kJ/mol, in one whole spin. That functional also gave the harmonic vibrations (by finite differences), the dipoles, the Mayer bond orders and the Hirshfeld charges, whose free atoms are spherical, spin-restricted Hartree–Fock ones.", "energies": "Single points on those structures in def2-TZVPD, with no counterpoise correction. ωB97M-V is the main method, and each molecule has the spin that is lowest in it. Open shells are unrestricted, and so is a singlet saddle, pair's complex or molecule with a partly filled d shell, where ωB97X-D3(BJ) finds that lower. Those states were tested for stability only in that functional, from which the others start. The d⁰ molecules of Cr, Ru and Os were tested too, unless a doubt says otherwise, but are taken as open shells only where all four functionals prefer that by 8 kJ/mol or more, since exact exchange favours it. Other singlet molecules are restricted and untested. r²SCAN has no exact exchange, and usually puts barriers too low. Spin–orbit coupling is left out, but for the levels of free O, OH and halogen atoms, which are from separate first-order PBE0 runs in our DFT code.", "CCSD(T)": "On restricted Hartree–Fock orbitals with a frozen core, in def2-TZVPP, plus MP2's change on going to def2-QZVPP. It isn't extrapolated to a complete basis. Transition metals' outer s and p shells, and the d shells of Ga to Br and In to I, are correlated in these valence bases with no counterpoise correction, which overbinds their saddles and complexes (by up to 26 kJ/mol, or 39%, in a few tests in MP2).", "thermal_terms": "Ideal gases at 1 bar, of rigid rotors with unscaled harmonic vibrations, each in one conformer. The entropy of modes under about 100 cm⁻¹ is damped by Grimme's formula. All the methods share these terms.", "rates": "Transition-state theory from the free reactants over each saddle, with Eckart's tunnelling. That is in series with their meeting, as hard spheres 5 Å across, and with the products' parting, by detailed balance with such a meeting (or for a single product, with its falling apart at kT/h). They're forward rates, in the limit of high pressure, with any complex in a steady state. An error of 10 kJ/mol changes one eightfold at 300 °C. The shared entropies' error can be tenfold too, and isn't in the spread."}, "known_errors": ["Against measurements on small molecules, ωB97M-V missed three of our five marks. Its reaction enthalpies are off by 7 kJ/mol on average (8%) in 27 cases with no transition metal, which passed, and by 20 (24%) in 14 with one, which missed. Its 16 rates of abstraction are off threefold on average, which passed. Its 12 other rates are off twentyfold, and their changes between like cases by 106%, which missed. The worst are its only two of transition metals: Ti(NMe2)4 with NH3 is ten million times too slow, for no known reason, and Fe(CO)4 with H2, which changes spin, 20,000 times too fast. Its 20 activation energies are off by 7 kJ/mol (42%), which missed. In that order CCSD(T), which lacks that Ti case, is off by 6%, 16%, elevenfold, eightfold and 21%. Four more cases have no calculated rate. Nearly all the rates are of silanes and germanes, and none is of Mo, W, Ru, Rh or Ir, nor of an exchange between centres, a silylation, an addition to an oxo or a transfer of O.", "In 47 random cases with a rate, most of them small, a separate search from other random starts gave one over ten times higher in 1 (2%), by 300,000 times, and over ten times lower in 2.", "DFT refines only the potential's lowest saddle for a stage, unless that fails. "], "molecules": {"AlCl3": {"spin": "singlet", "reacting_bonds": ["Al–Cl 2.07 Å, order 1.27"], "charges_e": ["Al +0.54"], "dipole_D": 0.0, "symmetry_number": 6}, "SiH(CH3)3": {"spin": "singlet", "reacting_bonds": ["Si–H 1.49 Å, order 0.94"], "charges_e": ["Si +0.36"], "dipole_D": 0.64, "symmetry_number": 3}, "AlHCl2": {"spin": "singlet", "reacting_bonds": ["Al–H 1.56 Å, order 0.96"], "charges_e": ["Al +0.54"], "dipole_D": 1.08, "symmetry_number": 2}, "SiCl(CH3)3": {"spin": "singlet", "reacting_bonds": ["Si–Cl 2.08 Å, order 1.09"], "charges_e": ["Si +0.39"], "dipole_D": 2.32, "symmetry_number": 3}}, "reaction_enthalpy_at_298_K_kJ_mol": {"ωB97M-V": 28.4, "PW6B95-D3(BJ)": 31.0, "PBE0-D3(BJ)": 29.6, "r²SCAN-D4": 33.0, "CCSD(T)": 34.1, "range": "5.7 kJ/mol, 18% of their mean size", "signs": "agree"}, "of_which_zero_point_kJ_mol": -3.3, "reaction_entropy_at_298_K_J_mol_K": 6.3, "ωB97M-V_reaction_free_energy_at_1_bar_kJ_mol": {"100 °C": 26.0, "200 °C": 25.2, "300 °C": 24.3, "400 °C": 23.4}, "paths": [{"whole_spin": "singlet", "tries": 128, "path": "The lowest found. A lower one may exist.", "stages": [{"saddle_between": "the reactants' complex and the products' complex, by descents on the potential, whose saddle is like this one", "imaginary_mode_cm-1": "186i", "enthalpy_over_the_free_reactants_at_298_K_kJ_mol": {"ωB97M-V": 38.1, "PW6B95-D3(BJ)": 32.5, "PBE0-D3(BJ)": 28.0, "r²SCAN-D4": 32.1, "CCSD(T)": 47.1, "range": "19.1 kJ/mol, 54% of their mean size", "signs": "agree"}, "of_which_zero_point_kJ_mol": 4.1, "entropy_at_298_K_J_mol_K": -165.9, "parting": ["Al–Cl 2.18 Å, order 0.82", "Si–H 1.79 Å, order 0.39"], "forming": ["Al–H 1.62 Å, order 0.54", "Si–Cl 2.54 Å, order 0.44"], "other_bonds_between_the_two": ["Al–Si 2.96 Å, order 0.17"], "charge_on_the_first_reactants_atoms_e": -0.16, "structure_Å": "Al 0.00 0.00 0.00; Cl -1.95 0.92 0.31; Cl 1.31 1.27 -1.03; Cl 0.68 -1.04 1.69; C -2.53 -2.60 -0.89; H -3.49 -3.05 -1.20; H -1.70 -3.20 -1.29; H -2.47 -2.64 0.21; Si -2.43 -0.83 -1.46; H -0.70 -1.03 -1.04; C -1.79 -0.39 -3.15; H -1.38 0.63 -3.13; H -2.61 -0.41 -3.88; H -0.99 -1.07 -3.47; C -4.17 -0.16 -1.34; H -4.23 0.91 -1.60; H -4.61 -0.30 -0.34; H -4.79 -0.72 -2.07"}], "lowest_complexes_found": [{"what": "the reactants' complex", "enthalpy_over_the_free_reactants_at_298_K_kJ_mol": {"ωB97M-V": -58.1, "PW6B95-D3(BJ)": -62.9, "PBE0-D3(BJ)": -65.0, "r²SCAN-D4": -61.6, "range": "6.9 kJ/mol, 11% of their mean size", "signs": "agree"}, "entropy_at_298_K_J_mol_K": -140.9, "parting": ["Al–Cl 2.10 Å, order 1.14", "Si–H 1.54 Å, order 0.62"], "forming": ["Al–H 1.77 Å, order 0.31", "Si–Cl 3.64 Å, order 0.03"], "other_bonds_between_the_two": ["Al–Si 3.08 Å, order 0.16"], "charge_on_the_first_reactants_atoms_e": -0.23}]}], "rates": {"°C": [100, 200, 300, 400], "log10_rate_constant_cm3_per_molecule_and_s": {"ωB97M-V": [-20.5, -19.3, -18.5, -17.9], "PW6B95-D3(BJ)": [-19.7, -18.7, -18.0, -17.5], "PBE0-D3(BJ)": [-19.1, -18.2, -17.6, -17.1], "r²SCAN-D4": [-19.7, -18.6, -17.9, -17.4], "CCSD(T)": [-21.8, -20.3, -19.3, -18.6], "range": [2.7, 2.1, 1.7, 1.5]}, "ωB97M-V_log10_chance_per_collision": [-11.0, -9.8, -9.1, -8.5], "ωB97M-V_limited_at_300_°C_by": "a saddle", "ωB97M-V_tunnelling_factor_at_the_highest_saddle": [1.0, 1.0, 1.0, 1.0]}, "run_times": ["search over shapes, conformers and spins, with the learned potential OrbMol-v2, 4 runs (4 to 14 atoms): 13 to 29 s each on 4 vCPUs (AMD EPYC, Intel Xeon).", "ωB97X-D3(BJ) relaxations and vibrations, and single points in four functionals, in PySCF, 3 runs (4 to 14 atoms): 53 to 213 s each on 4 vCPUs (AMD EPYC).", "ωB97X-D3(BJ) relaxations and vibrations, and single points in four functionals, in PySCF (14 atoms): 279 s on 8 vCPUs (Intel Xeon).", "search for a reaction's path, with the learned potential OrbMol-v2, 2 runs (18 atoms): 493 to 631 s each on 16 vCPUs (AMD EPYC).", "ωB97X-D3(BJ) saddle search and vibrations, and single points in four functionals, in PySCF (18 atoms): 1,097 s on 8 vCPUs (AMD EPYC).", "ωB97X-D3(BJ) relaxation of a complex, its vibrations, and single points in four functionals, in PySCF (18 atoms): 2,265 s on 8 vCPUs (Intel Xeon).", "CCSD(T) in a triple-zeta basis, and MP2 in that and a quadruple-zeta one, in PySCF (18 atoms): 3,047 s on 32 vCPUs (AMD EPYC).", "CCSD(T) in a triple-zeta basis, and MP2 in that and a quadruple-zeta one, in PySCF, 2 runs (4 atoms): 31 to 81 s each on 4 vCPUs (AMD EPYC).", "CCSD(T) in a triple-zeta basis, and MP2 in that and a quadruple-zeta one, in PySCF (14 atoms): 525 s on 8 vCPUs (Intel Xeon).", "CCSD(T) in a triple-zeta basis, and MP2 in that and a quadruple-zeta one, in PySCF (14 atoms): 504 s on 16 vCPUs (AMD EPYC)."]}